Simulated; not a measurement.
{"material": "P6₄22 TaSi₂(0001) on P4/nmm AgLaOS(102)", "family": "metals on semiconductors and insulators", "design": {"substrate": "AgLaOS", "film": "TaSi2", "fit": 1}, "method": "One abrupt interface between two stoichiometric slabs in vacuum, at 0 K, with the film strained to the substrate. Indices are on the axes of each space group's standard setting. Each crystal was relaxed beforehand in r²SCAN+rVV10 in VASP. The learned potential PET-MAD ranked its faces and endings, and with D3 chose the arrangement, and but for magnetic metals and some other magnets set the film's thinning and inner displacements and each slab's far face, which DFT holds as they are. r²SCAN+rVV10 in our DFT code (PAW, 480 eV, dipole correction) relaxed up to 6 Å on each side of the interface, and the same atoms of each slab alone, for up to three pairs of endings. The values are those of the pair with the highest work of separation less the cost of its two cuts, which is the potential's less what the bare slabs gain in DFT. Band edges are those of the unstrained bulk crystals in HSE06, plus any spin–orbit shift from r²SCAN in VASP, lined up by the atoms' potentials in each slab's middle, and followed to the interface along any field there.", "check_against_measurements": {"summary": "The barriers were compared with published measurements on 249 pairs, whatever face was measured and with a pair's two barriers related by its measured gap, and were 0.45 eV off for electrons and 0.53 for holes (root mean square), with the largest misses on wide gaps. Their differences between two substrates under one metal beat predicting none, though for electrons only narrowly without the gaps of over 5 eV, but those between two metals on one substrate didn't: they were 0.44 eV off against 0.38, though 70% of those measured at 0.2 eV or more had the right sign. The works were compared with those of 62 pairs, mostly from liquid drops on ceramics or glass and then raised by 28% (the median by which the solid metals' calculated surface energies exceed their liquids' measured surface tensions), and were 0.76 J/m² too high on average, most of all on nitrides, SiC and diamond, and their differences were worse than predicting none (1.04 against 0.54 J/m²). The dipole is unchecked. Where two metals' barriers were calculated to differ by 0.65 eV or more, the measured difference was typically a third of that, so a ranking of metals is the calculation's, and may not hold in real contacts. The 25 electron barriers that were calculated at 0.6 eV or less, with 1.5 eV or more for holes, were 0.5 eV too low on average. About a fifth of the library was added after this comparison: most of its magnets, ordered alloys and semimetals, every crystal of over 24 atoms, and those with Pr, Nd or a noble gas. Eleven electron barriers with those metals, seven of them Cr's, were then 0.77 eV off, or 0.43 without Cr on BN, which was 2.2 eV too low. Three more were stopped unfinished.", "properties": {"electron barrier": {"bar": "missed, with an error in a change of substrate of 0.63 eV, against a bar of 0.40 and 1.31 for predicting no change", "least_change_taken_as_resolved": "0.65 eV"}, "hole barrier": {"bar": "missed, with an error in a change of substrate of 0.80 eV, against a bar of 0.40 and 1.71 for predicting no change", "least_change_taken_as_resolved": "0.8 eV"}}, "failed": {"a barrier's change between two metals on one substrate": "an error of 0.44 eV, against a bar of 0.40 and 0.38 for predicting no change", "work of separation": "an error in a change of 1.04 J/m², against a bar of 0.45 and 0.54 for predicting no change"}}, "known_limit": "Against measurements of liquid metals on crystals with a gap, this method's works of separation did worse than predicting no change. They are those of ideal, clean faces, and can be many times the measured ones, above all on diamond, SiC and nitrides.", "warnings": ["Nothing tests how far the two crystals would react in time, or whether this interface could be grown. Other faces, endings or oxygen contents can give very different values."], "caution": "Some of these results are doubtful; see the notes after them.", "substrate": {"formula": "AgLaOS", "space_group": "P4/nmm", "lattice_lengths_A": [4.052, 4.052, 9.009], "face": "(102)", "cells_in_the_ending": 1, "outer_planes_before_relaxing": "AgO, S at 0.3 Å, La₂ at 0.8 Å, S at 1.2 Å", "on_the_relaxed_bare_face": "each element's outermost atom lies at a depth of 0.0 Å for O, 0.1 Å for Ag, 0.2 Å for S and 0.7 Å for La", "hse06_gap_eV": 2.39, "r2scan_rvv10_gap_without_spin_orbit_coupling_eV": 1.77, "spin_orbit_coupling_included": true, "bare_ionisation_energy_eV": 5.05, "bare_electron_affinity_eV": 2.66}, "film": {"formula": "TaSi2", "space_group": "P6_422", "lattice_lengths_A": [4.767, 4.767, 6.553], "face": "(0001)", "cells_in_the_ending": 1, "outer_planes_before_relaxing": "TaSi₂, TaSi₂ at 2.2 Å", "on_the_relaxed_bare_face": "each element's outermost atom lies at a depth of 0.0 Å for Si and 0.3 Å for Ta", "note": "The lattice lengths are the unstrained crystal's, and the bare levels the strained film's.", "bare_work_function_eV": 4.29}, "fit": "5 cells of TaSi₂(0001) on 2 of AgLaOS(102), with [1-100] along [010], in 98.2 Å² and 186 atoms; the film is strained by +1.7% and −1.8% in the plane and +0.2% along its normal", "values": {"electron_barrier_eV": 0.72, "hole_barrier_eV": 1.67, "work_of_separation_J_per_m2": 1.58, "shortest_distance_across_A": 1.7, "interface_dipole_eV": 0.9}, "standard_errors": {}, "definitions": {"electron_barrier_eV": "The substrate's conduction edge less the Fermi level.", "hole_barrier_eV": "The Fermi level less the substrate's valence edge.", "work_of_separation_J_per_m2": "The energy to part the interface into two relaxed slabs, with the film still strained.", "shortest_distance_across_A": "The shortest distance between an atom of the substrate and one of the film.", "interface_dipole_eV": "How far joining raises the film's levels against the substrate's, from where a common vacuum level puts them."}, "search": ["the learned potential PET-MAD, with D3's dispersion, relaxed 32 placings, and has a work of separation of 1.75 J/m² for this one", "AgLaOS ends, before relaxing and in one cell of its face, in AgO, S at 0.3 Å, La₂ at 0.8 Å, S at 1.2 Å", "TaSi₂ ends, before relaxing and in one cell of its face, in TaSi₂, TaSi₂ at 2.2 Å", "TaSi₂ is chiral, and the search may have laid it in either hand"], "other_endings": [], "bonding": "shortest distance across 1.70 Å (Si–O, the film's atom first); contacts within 1.17 times their covalent radii and 0.7 Å of both atoms' shortest: Si–O 1.0 per nm² at 1.70 Å, Ta–O 1.0 per nm² at 1.96 Å, Si–Ag 4.1 per nm² at 2.44–2.55 Å, Ta–S 2.0 per nm² at 2.56–2.71 Å, Ta–Ag 3.1 per nm² at 2.90–3.14 Å, Si–La 6.1 per nm² at 3.16–3.61 Å, Ta–La 1.0 per nm² at 3.53 Å", "structure": {"cell_A": [[-8.104, 0.0, 0.0], [-4.052, -12.118, 0.0], [0.0, 0.0, 43.2]], "symbols": "Ag O S La La S Ag O Ag O S La La S Ag O Ag O S La La S Ag O Ag O S La La S Ag O Ag O S La La S Ag O Ag O S La La S Ag O Ag O S La La S Ag O Ag O S La La S Ag O Ag O S La La S Ag O Ag O S La La S Ag O Ag O S La La S Ag O Ag O S La La S Ag O Ta Si Si Ta Si Si Ta Si Si Ta Si Si Ta Si Si Ta Si Si Ta Si Si Ta Si Si Ta Si Si Ta Si Si Ta Si Si Ta Si Si Ta Si Si Ta Si Si Ta Si Si Ta Si Si Ta Si Si Ta Si Si Ta Si Si Ta Si Si Ta Si Si Ta Si Si Ta Si Si Ta Si Si Ta Si Si Ta Si Si Ta Si Si Ta Si Si Ta Si Si Ta Si Si", "substrate_atoms": 96, "positions_from_the_learned_potential_A": [[-8.1, -1.4, 7.01], [-8.1, -7.49, 6.71], [-8.1, -10.89, 6.98], [-8.1, -5.26, 7.45], [-6.08, -8.4, 7.45], [-6.08, -2.85, 7.57], [-10.13, -11.98, 8.16], [-6.08, -6.18, 8.2], [-8.1, -10.79, 9.67], [-8.1, -4.81, 9.7], [-8.1, -8.19, 10.01], [-8.11, -2.51, 10.34], [-6.08, -5.72, 10.55], [-6.08, -0.06, 10.82], [-6.08, -9.52, 11.18], [-6.08, -3.44, 11.16], [-8.1, -8.13, 12.67], [-8.1, -2.07, 12.67], [-8.1, -5.48, 13.01], [-8.1, -11.92, 13.35], [-6.08, -2.99, 13.49], [-6.08, -9.42, 13.83], [-6.08, -6.77, 14.17], [-6.08, -0.72, 14.17], [-8.1, -5.42, 15.68], [-8.1, -11.48, 15.68], [-8.1, -2.77, 16.02], [-8.1, -9.21, 16.36], [-6.08, -0.28, 16.5], [-6.08, -6.71, 16.84], [-6.08, -4.07, 17.19], [-6.08, -10.12, 17.19], [-8.45, -2.57, 18.89], [-8.11, -8.76, 18.66], [-8.05, -0.09, 18.94], [-8.11, -6.51, 19.33], [-6.09, -9.72, 19.47], [-6.05, -4.04, 19.92], [-6.06, -1.49, 20.07], [-6.08, -7.43, 20.16], [-9.32, -11.85, 22.19], [-8.08, -6.19, 21.7], [-8.22, -9.61, 21.88], [-7.98, -3.83, 22.3], [-6.13, -7.26, 22.45], [-5.7, -1.95, 23.07], [-7.11, -10.95, 23.61], [-6.28, -4.99, 23.42], [-4.05, -1.4, 7.01], [-4.05, -7.49, 6.71], [-4.05, -10.89, 6.98], [-4.05, -5.26, 7.45], [-10.13, -8.4, 7.45], [-2.02, -2.85, 7.57], [-6.08, -11.98, 8.16], [-10.13, -6.18, 8.2], [-4.05, -10.79, 9.67], [-4.05, -4.81, 9.7], [-4.05, -8.19, 10.01], [-4.05, -2.51, 10.34], [-2.03, -5.72, 10.55], [-2.02, -0.06, 10.82], [-10.13, -9.52, 11.18], [-2.03, -3.44, 11.16], [-4.05, -8.13, 12.67], [-4.05, -2.07, 12.67], [-4.05, -5.48, 13.01], [-4.05, -11.92, 13.35], [-2.03, -2.99, 13.49], [-10.13, -9.42, 13.83], [-10.13, -6.77, 14.17], [-2.03, -0.72, 14.17], [-4.05, -5.42, 15.68], [-4.05, -11.48, 15.68], [-4.05, -2.77, 16.02], [-4.05, -9.21, 16.36], [-2.03, -0.28, 16.5], [-10.13, -6.71, 16.84], [-2.03, -4.07, 17.19], [-10.13, -10.12, 17.19], [-3.82, -2.7, 18.84], [-4.06, -8.74, 18.64], [-4.04, -0.12, 19.06], [-4.04, -6.52, 19.4], [-10.16, -9.71, 19.47], [-2.02, -4.04, 20.08], [-2.89, -0.81, 21.1], [-10.13, -7.42, 20.17], [-0.09, -0.06, 21.4], [-4.03, -6.19, 21.9], [-4.11, -9.47, 21.79], [-3.85, -4.06, 22.67], [-10.05, -7.23, 22.5], [-1.53, -1.14, 23.13], [-11.41, -10.78, 23.65], [-1.68, -4.87, 23.45], [-1.29, -2.48, 36.38], [-2.6, -0.02, 36.49], [-8.09, -4.94, 36.48], [-7.37, -3.69, 34.28], [-2.03, -3.69, 34.29], [-0.56, -1.27, 34.28], [-9.4, -4.9, 32.13], [-2.66, -2.54, 32.12], [-8.03, -2.42, 32.11], [-1.3, -2.48, 29.9], [-6.71, -12.1, 29.94], [-8.03, -4.96, 29.93], [-7.37, -3.7, 27.75], [-2.03, -3.71, 27.74], [-0.55, -1.27, 27.72], [-9.5, -4.89, 25.44], [-2.67, -2.51, 25.62], [-8.11, -2.51, 25.58], [-5.34, -4.9, 36.38], [-6.65, -2.44, 36.49], [-4.04, -7.36, 36.48], [-3.32, -6.11, 34.28], [-6.08, -6.11, 34.29], [-4.61, -3.69, 34.28], [-5.34, -7.32, 32.13], [-6.71, -4.96, 32.12], [-3.98, -4.84, 32.11], [-5.34, -4.9, 29.93], [-6.72, -2.43, 29.93], [-3.97, -7.37, 29.97], [-3.33, -6.12, 27.8], [-6.11, -6.08, 27.8], [-4.64, -3.65, 27.76], [-5.29, -7.33, 25.81], [-6.54, -5.06, 25.12], [-4.12, -4.87, 25.68], [-5.34, -9.75, 36.38], [-6.65, -7.29, 36.49], [-8.09, -0.09, 36.48], [-11.42, -10.96, 34.28], [-6.08, -10.96, 34.29], [-4.61, -8.54, 34.28], [-1.29, -0.05, 32.13], [-6.71, -9.81, 32.12], [-3.98, -9.69, 32.11], [-5.34, -9.77, 29.93], [-6.71, -7.26, 29.93], [-8.03, -0.14, 29.94], [-11.41, -10.97, 27.82], [-6.07, -10.98, 27.73], [-4.6, -8.52, 27.87], [-1.3, -0.1, 25.57], [-6.51, -9.64, 25.58], [-4.0, -9.64, 25.72], [-9.39, -7.32, 36.38], [-2.6, -4.86, 36.49], [-8.09, -9.79, 36.48], [-7.37, -8.54, 34.28], [-10.13, -8.54, 34.29], [-8.66, -6.11, 34.28], [-9.4, -9.75, 32.13], [-2.66, -7.38, 32.12], [-8.03, -7.26, 32.11], [-9.39, -7.31, 29.9], [-2.66, -4.82, 29.95], [-8.02, -9.81, 29.94], [-7.37, -8.52, 27.76], [-10.11, -8.55, 27.77], [-8.67, -6.08, 27.67], [-9.37, -9.74, 25.65], [-2.65, -7.39, 25.62], [-8.03, -7.28, 25.48], [-5.34, -0.05, 36.38], [-10.7, -9.71, 36.49], [-4.04, -2.52, 36.48], [-3.32, -1.26, 34.28], [-6.08, -1.26, 34.29], [-8.66, -10.96, 34.28], [-5.34, -2.48, 32.13], [-6.71, -0.11, 32.12], [-8.03, -12.11, 32.11], [-5.34, -0.06, 29.91], [-10.75, -9.68, 29.94], [-3.97, -2.54, 29.95], [-3.32, -1.26, 27.8], [-6.09, -1.29, 27.77], [-8.65, -10.95, 27.75], [-5.38, -2.42, 25.57], [-6.69, -0.09, 25.59], [-4.14, -0.08, 25.62]], "relaxed_positions_A": [[-8.1, -1.4, 7.01], [-8.1, -7.49, 6.71], [-8.1, -10.89, 6.98], [-8.1, -5.26, 7.45], [-6.08, -8.4, 7.45], [-6.08, -2.85, 7.57], [-10.13, -11.98, 8.16], [-6.08, -6.18, 8.2], [-8.1, -10.79, 9.67], [-8.1, -4.81, 9.7], [-8.1, -8.19, 10.01], [-8.11, -2.51, 10.34], [-6.08, -5.72, 10.55], [-6.08, -0.06, 10.82], [-6.08, -9.52, 11.18], [-6.08, -3.44, 11.16], [-8.1, -8.13, 12.67], [-8.1, -2.07, 12.67], [-8.1, -5.48, 13.01], [-8.1, -11.92, 13.35], [-6.08, -2.99, 13.49], [-6.08, -9.42, 13.83], [-6.08, -6.77, 14.17], [-6.08, -0.72, 14.17], [-8.1, -5.42, 15.68], [-8.1, -11.48, 15.68], [-8.1, -2.77, 16.02], [-8.1, -9.21, 16.36], [-6.08, -0.28, 16.5], [-6.08, -6.71, 16.84], [-6.08, -4.07, 17.19], [-6.08, -10.12, 17.19], [-8.37, -2.61, 18.84], [-8.11, -8.76, 18.67], [-8.04, -0.09, 18.94], [-8.11, -6.51, 19.33], [-6.09, -9.72, 19.48], [-6.05, -4.02, 19.9], [-6.03, -1.45, 20.07], [-6.08, -7.42, 20.16], [-9.38, -11.88, 22.3], [-8.09, -6.16, 21.68], [-8.22, -9.64, 21.9], [-7.99, -3.82, 22.24], [-6.13, -7.24, 22.46], [-5.78, -2.0, 23.14], [-7.19, -10.99, 23.7], [-6.34, -5.0, 23.44], [-4.05, -1.4, 7.01], [-4.05, -7.49, 6.71], [-4.05, -10.89, 6.98], [-4.05, -5.26, 7.45], [-10.13, -8.4, 7.45], [-2.02, -2.85, 7.57], [-6.08, -11.98, 8.16], [-10.13, -6.18, 8.2], [-4.05, -10.79, 9.67], [-4.05, -4.81, 9.7], [-4.05, -8.19, 10.01], [-4.05, -2.51, 10.34], [-2.03, -5.72, 10.55], [-2.02, -0.06, 10.82], [-10.13, -9.52, 11.18], [-2.03, -3.44, 11.16], [-4.05, -8.13, 12.67], [-4.05, -2.07, 12.67], [-4.05, -5.48, 13.01], [-4.05, -11.92, 13.35], [-2.03, -2.99, 13.49], [-10.13, -9.42, 13.83], [-10.13, -6.77, 14.17], [-2.03, -0.72, 14.17], [-4.05, -5.42, 15.68], [-4.05, -11.48, 15.68], [-4.05, -2.77, 16.02], [-4.05, -9.21, 16.36], [-2.03, -0.28, 16.5], [-10.13, -6.71, 16.84], [-2.03, -4.07, 17.19], [-10.13, -10.12, 17.19], [-3.82, -2.68, 18.83], [-4.06, -8.74, 18.64], [-4.01, -0.11, 19.05], [-4.04, -6.52, 19.4], [-10.16, -9.72, 19.49], [-2.02, -4.03, 20.04], [-2.93, -0.76, 21.15], [-10.13, -7.42, 20.17], [-0.1, -0.09, 21.4], [-4.04, -6.14, 21.87], [-4.1, -9.43, 21.8], [-3.88, -4.04, 22.68], [-10.05, -7.23, 22.49], [-1.55, -1.18, 23.11], [-11.5, -10.81, 23.64], [-1.67, -4.84, 23.46], [-1.29, -2.47, 36.46], [-2.6, -0.01, 36.57], [-8.09, -4.94, 36.57], [-7.37, -3.69, 34.36], [-2.03, -3.69, 34.37], [-0.56, -1.26, 34.37], [-9.4, -4.9, 32.22], [-2.66, -2.53, 32.2], [-8.03, -2.41, 32.2], [-1.3, -2.47, 29.98], [-6.71, -12.1, 29.99], [-8.03, -4.95, 29.98], [-7.37, -3.7, 27.77], [-2.04, -3.71, 27.78], [-0.56, -1.25, 27.77], [-9.55, -4.9, 25.41], [-2.69, -2.48, 25.63], [-8.17, -2.51, 25.6], [-5.34, -4.9, 36.46], [-6.65, -2.44, 36.57], [-4.04, -7.36, 36.57], [-3.32, -6.11, 34.36], [-6.08, -6.11, 34.37], [-4.61, -3.69, 34.37], [-5.34, -7.32, 32.22], [-6.71, -4.96, 32.2], [-3.98, -4.84, 32.2], [-5.34, -4.9, 30.02], [-6.73, -2.43, 29.98], [-3.96, -7.39, 30.04], [-3.33, -6.11, 27.89], [-6.13, -6.09, 27.89], [-4.63, -3.67, 27.81], [-5.29, -7.29, 25.89], [-6.33, -4.99, 25.14], [-4.04, -4.92, 25.71], [-5.34, -9.74, 36.46], [-6.65, -7.28, 36.57], [-8.09, -0.09, 36.57], [-11.42, -10.96, 34.36], [-6.08, -10.96, 34.37], [-4.61, -8.53, 34.37], [-1.29, -0.05, 32.22], [-6.71, -9.8, 32.2], [-3.98, -9.68, 32.2], [-5.35, -9.77, 30.01], [-6.72, -7.26, 30.01], [-8.03, -0.12, 30.0], [-11.4, -10.95, 27.85], [-6.07, -10.96, 27.74], [-4.58, -8.53, 27.91], [-1.3, -0.11, 25.58], [-6.48, -9.52, 25.52], [-4.0, -9.62, 25.7], [-9.39, -7.32, 36.46], [-2.6, -4.86, 36.57], [-8.09, -9.79, 36.57], [-7.37, -8.53, 34.36], [-10.13, -8.53, 34.37], [-8.66, -6.11, 34.37], [-9.4, -9.75, 32.22], [-2.66, -7.38, 32.2], [-8.03, -7.26, 32.2], [-9.39, -7.31, 29.99], [-2.66, -4.81, 30.01], [-8.02, -9.8, 30.0], [-7.37, -8.52, 27.8], [-10.12, -8.53, 27.81], [-8.68, -6.07, 27.71], [-9.39, -9.77, 25.71], [-2.68, -7.39, 25.62], [-8.03, -7.32, 25.47], [-5.34, -0.05, 36.46], [-10.7, -9.71, 36.57], [-4.04, -2.51, 36.57], [-3.32, -1.26, 34.36], [-6.08, -1.26, 34.37], [-8.66, -10.96, 34.37], [-5.34, -2.47, 32.22], [-6.71, -0.11, 32.2], [-8.03, -12.11, 32.2], [-5.35, -0.05, 29.99], [-10.76, -9.68, 30.01], [-3.97, -2.54, 30.01], [-3.33, -1.26, 27.84], [-6.09, -1.29, 27.81], [-8.63, -10.96, 27.8], [-5.39, -2.45, 25.63], [-6.69, -0.07, 25.6], [-4.22, -0.12, 25.64]], "largest_force_eV_per_A": 0.078}, "notes_on_the_results": {"warnings": ["The joined cell has rearranged, moving an atom of Ag in AgLaOS by 1.4 Å, and another search could end elsewhere.", "The crystals have begun to react or mix, and the values include that. These atoms have lost at least half of their shortest bonds to their own crystal, and are bonded to the other: 1 S of AgLaOS (from Ag to Ta)."]}, "run_times": ["structure search with the learned potential PET-MAD and D3 (186 atoms): 353 s on 16 vCPUs (Intel Xeon).", "r²SCAN+rVV10 potentials and edges of a bulk crystal in our DFT code (8 atoms): 13 s on 16 vCPUs (Intel Xeon).", "HSE06 band edges of a bulk crystal in our DFT code (8 atoms): 17 s on 16 vCPUs (Intel Xeon).", "r²SCAN+rVV10 relaxation of a slab in our DFT code, 3 runs (90 to 186 atoms): 129 to 950 s each on 16 vCPUs (Intel Xeon).", "r²SCAN+rVV10 single point of a slab in our DFT code (186 atoms): 467 s on 60 vCPUs (Intel Xeon).", "r²SCAN+rVV10 single point of a slab in our DFT code, 2 runs (90 to 96 atoms): 74 to 183 s each on 16 vCPUs (Intel Xeon)."]}